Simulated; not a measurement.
{"reaction": "WOCl4 + SiH4 → W(SiH3)(OH)Cl4", "what": "Addition in the gas: the H–SiH3 bond of SiH4 adds across W=O, with SiH3 going to W.", "about": "One reaction of two uncharged molecules in the gas. The first is a precursor for atomic layer or chemical vapour deposition, a fragment of one or the product of its earlier exchanges, and the other a co-reactant, etchant, by-product or radical that it may meet. Such reactions run where doses overlap, and are only analogues of those on a surface. The reaction was listed by rule, so the same pair may react faster in another way, and its molecules may never have been made. Each is taken as a monomer, though some, such as BH3 and many of Al's, dimerise. Formulas show which atoms are joined, and no multiple bonds.", "method": {"program": "PySCF 2.15.1, in Gaussian basis sets with density fitting. Elements beyond Kr have scalar-relativistic core potentials, and lighter ones no relativity.", "search": "The learned potential OrbMol-v2 searched each molecule's shapes, conformers and spins. It sought the path from random guesses with the bonds half made, and by drawing the free molecules together, and followed each saddle down on both sides. Isomers of one complex are taken to interconvert freely.", "structures": "The lowest few forms of each molecule and the lowest path's saddles were relaxed in ωB97X-D3(BJ), in def2-TZVP with def2-SVP on C and H. So were that path's intermediates, and the reactants' complex and the deepest one where the potential binds them by over 34 kJ/mol, in one whole spin. That functional also gave the harmonic vibrations (by finite differences), the dipoles, the Mayer bond orders and the Hirshfeld charges, whose free atoms are spherical, spin-restricted Hartree–Fock ones.", "energies": "Single points on those structures in def2-TZVPD, with no counterpoise correction. ωB97M-V is the main method, and each molecule has the spin that is lowest in it. Open shells are unrestricted, and so is a singlet saddle, pair's complex or molecule with a partly filled d shell, where ωB97X-D3(BJ) finds that lower. Those states were tested for stability only in that functional, from which the others start. The d⁰ molecules of Cr, Ru and Os were tested too, unless a doubt says otherwise, but are taken as open shells only where all four functionals prefer that by 8 kJ/mol or more, since exact exchange favours it. Other singlet molecules are restricted and untested. r²SCAN has no exact exchange, and usually puts barriers too low. Spin–orbit coupling is left out, but for the levels of free O, OH and halogen atoms, which are from separate first-order PBE0 runs in our DFT code.", "CCSD(T)": "On restricted Hartree–Fock orbitals with a frozen core, in def2-TZVPP, plus MP2's change on going to def2-QZVPP. It isn't extrapolated to a complete basis. Transition metals' outer s and p shells, and the d shells of Ga to Br and In to I, are correlated in these valence bases with no counterpoise correction, which overbinds their saddles and complexes (by up to 26 kJ/mol, or 39%, in a few tests in MP2).", "thermal_terms": "Ideal gases at 1 bar, of rigid rotors with unscaled harmonic vibrations, each in one conformer. The entropy of modes under about 100 cm⁻¹ is damped by Grimme's formula. All the methods share these terms.", "rates": "Transition-state theory from the free reactants over each saddle, with Eckart's tunnelling. That is in series with their meeting, as hard spheres 5 Å across, and with the products' parting, by detailed balance with such a meeting (or for a single product, with its falling apart at kT/h). They're forward rates, in the limit of high pressure, with any complex in a steady state. An error of 10 kJ/mol changes one eightfold at 300 °C. The shared entropies' error can be tenfold too, and isn't in the spread."}, "known_errors": ["Against measurements on small molecules, ωB97M-V missed three of our five marks. Its reaction enthalpies are off by 7 kJ/mol on average (8%) in 27 cases with no transition metal, which passed, and by 20 (24%) in 14 with one, which missed. Its 16 rates of abstraction are off threefold on average, which passed. Its 12 other rates are off twentyfold, and their changes between like cases by 106%, which missed. The worst are its only two of transition metals: Ti(NMe2)4 with NH3 is ten million times too slow, for no known reason, and Fe(CO)4 with H2, which changes spin, 20,000 times too fast. Its 20 activation energies are off by 7 kJ/mol (42%), which missed. In that order CCSD(T), which lacks that Ti case, is off by 6%, 16%, elevenfold, eightfold and 21%. Four more cases have no calculated rate. Nearly all the rates are of silanes and germanes, and none is of Mo, W, Ru, Rh or Ir, nor of an exchange between centres, a silylation, an addition to an oxo or a transfer of O.", "In 47 random cases with a rate, most of them small, a separate search from other random starts gave one over ten times higher in 1 (2%), by 300,000 times, and over ten times lower in 2.", "DFT refines only the potential's lowest saddle for a stage, unless that fails. "], "molecules": {"WOCl4": {"spin": "singlet", "charges_e": ["W +0.69"], "dipole_D": 0.46, "symmetry_number": 4}, "SiH4": {"spin": "singlet", "reacting_bonds": ["H–Si 1.48 Å, order 0.96"], "dipole_D": 0.0, "symmetry_number": 12}, "W(SiH3)(OH)Cl4": {"spin": "singlet", "reacting_bonds": ["W–Si 2.53 Å, order 0.84", "H–O 0.98 Å, order 0.91"], "charges_e": ["W +0.51"], "dipole_D": 0.58, "symmetry_number": 1}}, "the_parted_bond_in_the_product": "H–Si 4.30 Å, order 0.00", "reaction_enthalpy_at_298_K_kJ_mol": {"ωB97M-V": 61.8, "PW6B95-D3(BJ)": 58.5, "PBE0-D3(BJ)": 54.9, "r²SCAN-D4": 77.0, "CCSD(T)": 80.7, "range": "25.8 kJ/mol, 39% of their mean size", "signs": "agree"}, "of_which_zero_point_kJ_mol": 16.1, "reaction_entropy_at_298_K_J_mol_K": -141.9, "ωB97M-V_reaction_free_energy_at_1_bar_kJ_mol": {"100 °C": 114.9, "200 °C": 129.0, "300 °C": 142.9, "400 °C": 156.6}, "paths": [{"whole_spin": "singlet", "tries": 192, "path": "The lowest found. A lower one may exist.", "stages": [{"saddle_between": "the reactants' complex and the product, by descents in DFT", "imaginary_mode_cm-1": "1498i", "enthalpy_over_the_free_reactants_at_298_K_kJ_mol": {"ωB97M-V": 203.2, "PW6B95-D3(BJ)": 192.5, "PBE0-D3(BJ)": 182.3, "r²SCAN-D4": 188.3, "CCSD(T)": 202.4, "range": "20.9 kJ/mol, 11% of their mean size", "signs": "agree"}, "of_which_zero_point_kJ_mol": 0.6, "entropy_at_298_K_J_mol_K": -141.5, "parting": ["H–Si 1.89 Å, order 0.28"], "forming": ["W–Si 2.72 Å, order 0.66", "H–O 1.26 Å, order 0.40"], "other_bonds_between_the_two": ["W–H 1.89 Å, order 0.21"], "charge_on_the_first_reactants_atoms_e": -0.12, "structure_Å": "W 0.00 0.00 0.00; Cl 2.05 -0.97 0.29; Cl -1.79 1.42 0.05; Cl 1.15 1.74 -1.14; Cl -0.46 -0.94 -2.01; O -0.63 -0.87 1.40; Si 0.96 1.74 1.86; H 2.42 1.71 1.68; H 0.66 1.40 3.29; H -0.03 0.13 1.89; H 0.32 3.02 1.55"}]}], "rates": {"°C": [100, 200, 300, 400], "log10_rate_constant_cm3_per_molecule_and_s": {"ωB97M-V": [-41.4, -35.6, -31.7, -28.9], "PW6B95-D3(BJ)": [-39.9, -34.4, -30.7, -28.0], "PBE0-D3(BJ)": [-38.5, -33.3, -29.8, -27.2], "r²SCAN-D4": [-39.3, -34.0, -30.3, -27.7], "CCSD(T)": [-41.3, -35.5, -31.6, -28.8], "range": [2.9, 2.3, 1.9, 1.7]}, "ωB97M-V_log10_chance_per_collision": [-32.0, -26.3, -22.4, -19.6], "ωB97M-V_limited_at_300_°C_by": "a saddle", "ωB97M-V_tunnelling_factor_at_the_highest_saddle": [7.1, 2.8, 1.9, 1.6]}, "doubts": ["A single product has to lose its energy in collisions, so at a reactor's low pressure the rate can be far lower, or the product may fall apart in another way.", "Some of these results are doubtful; see the notes after them."], "notes_on_the_results": {"doubts": ["In ωB97X-D3(BJ) W(SiH3)(OH)Cl4 has a singlet form at least 20 kJ/mol lower, in which a new Cl–Si bond has formed, so it may not last."]}, "run_times": ["search over shapes, conformers and spins, with the learned potential OrbMol-v2, 3 runs (5 to 11 atoms): 13 to 39 s each on 4 vCPUs (AMD EPYC, Intel Xeon).", "ωB97X-D3(BJ) relaxations and vibrations, and single points in four functionals, in PySCF, 2 runs (6 to 11 atoms): 356 to 2,044 s each on 8 vCPUs (AMD EPYC).", "ωB97X-D3(BJ) relaxations and vibrations, and single points in four functionals, in PySCF (5 atoms): 24 s on 4 vCPUs (AMD EPYC).", "search for a reaction's path, with the learned potential OrbMol-v2, 2 runs (11 atoms): 229 to 354 s each on 16 vCPUs (AMD EPYC, Intel Xeon).", "ωB97X-D3(BJ) saddle search and vibrations, and single points in four functionals, in PySCF (11 atoms): 2,257 s on 8 vCPUs (Intel Xeon).", "CCSD(T) in a triple-zeta basis, and MP2 in that and a quadruple-zeta one, in PySCF, 2 runs (11 atoms): 2,290 to 2,782 s each on 16 vCPUs (AMD EPYC).", "CCSD(T) in a triple-zeta basis, and MP2 in that and a quadruple-zeta one, in PySCF (6 atoms): 892 s on 8 vCPUs (AMD EPYC).", "CCSD(T) in a triple-zeta basis, and MP2 in that and a quadruple-zeta one, in PySCF (5 atoms): 38 s on 4 vCPUs (AMD EPYC)."]}